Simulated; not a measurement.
{"formula": "YCoS3", "space_group": "Pnma", "property": "Bader charges", "method": {"name": "r²SCAN, with Bader's analysis of the density", "program": "our DFT code", "known_error": "In our tests on over 100 crystals, our DFT code's and VASP's mean charges of an element differed by 0.01 e in the median, and by about 0.3 e at most, in perchlorates, where our DFT code's match a calculation with all the electrons."}, "notes": ["Sites are numbered by element in the order of the structure's list, and are given only where an element's atoms differ by 0.05 e or more.", "A Bader charge is not an oxidation state: in a salt it's usually smaller, and in an alloy it also counts how the atoms share the space.", "Our own script averages the atoms' charges, and gives any maximum of the density on a bond between two like atoms of a non-metal or metalloid to those atoms."], "caution": "The crystal's structure or ground state is in some doubt; see the notes after the results.", "structure": {"cell": {"a": 7.581, "b": 3.602, "c": 12.431}, "sites": [["Y", "4c", 0.0882, 0.25, 0.1729], ["Co", "4c", 0.3322, 0.25, 0.9535], ["S", "4c", 0.1944, 0.25, 0.7899], ["S", "4c", 0.3412, 0.25, 0.5046], ["S", "4c", 0.5017, 0.25, 0.0996]], "relaxed_in": "r²SCAN", "starting_structure": "a guess, made by putting other elements into a known structure and scaling its cell"}, "values": {"mean_charges_e": {"Y": 2.01, "Co": 0.79, "S": -0.93}, "charges_of_unlike_sites_e": {"S1": -1.14, "S2": -0.95, "S3": -0.71}, "mean_basin_volumes_Å3": {"Y": 13.8, "Co": 9.4, "S": 20.6}}, "ground_state": {"method": "r²SCAN", "program": "our DFT code", "energy_above_hull_meV_per_atom": 69, "magnetic_order": "none"}, "notes_on_the_results": {"notes": ["The remaining notes are on the crystal's structure and ground state.", "In r²SCAN, a gap as narrow as this crystal's is often half the real one, or less."]}, "run_times": {"this_property": ["Our DFT code, r²SCAN single point with Bader charges (20 atoms, 150 k-points): 16 s on 16 vCPUs (AMD EPYC)."]}}